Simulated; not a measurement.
{"property": "local vibrational modes of a defect", "host": "4H-SiC", "formula": "SiC", "defect": "O on a site of C paired with O on a site of C", "symbol": "O_C–O_C", "charge": "0", "space_group_of_the_host": "P6_3mc", "series": ["Local modes of O on a site of C paired with another defect, in 4H-SiC", "Local modes of O_C–O_C in 4H-SiC, by charge", "Local modes of O_C–O_C(0) across hosts"], "method": "Every value is calculated by DFT, and not measured, in the plane-wave PAW program VASP 6.6.1, and is in the meta-GGA r²SCAN unless it's under another method's name. The cell has 96 sites, on the lattice of r²SCAN in our DFT code, with one mean-value k-point, a cutoff of 500 eV and the PAW files C_GW_new, O_GW_new and Si. Each run began with a rough one in PBEsol. The form and spin that it starts from were the lowest at this charge in HSE06, in a search of many sites, shapes and spins in our DFT code, on an earlier build, in which this charge is stable for some Fermi levels. That leaves out states whose carrier spreads into the host's bands. Such a search misses a lower form in about 4% of cases. r²SCAN relaxed that start, and moved each light atom (O#2 and O#1) by ±0.02 Å along three axes. The other force constants began as the perfect supercell's in r²SCAN, with guessed springs for new bonds. Those that a local mode needs were then calculated, by further moves along it, until at least 95% of it lay along calculated moves. That analysis is by our own code. To compare methods, the screened hybrid HSE06 and the GGAs PBEsol and RPBE were each set to relax the defect in that cell, and to move it there along the highest of those modes, up to three (only the highest of a degenerate set), allowing for a small change in their shape. All keep that one lattice. Each method's own would change its values. There is no dispersion term, spin–orbit coupling, temperature or zero-point expansion of the lattice.", "lab_check": "For modes of heavier atoms, r²SCAN passed a check against 45 measured lines in semiconductors, with none in an oxide. It found no mode for one. Its harmonic values of the rest were 2.0% off on average and 9% at worst, and its changes between defects in one host were 8% off, with the right sign in 269 of the 270 that were over 3%. HSE06 was about 2% off, and PBEsol and RPBE 3 to 4% too low. Over both H and heavier atoms, 45 isotope shifts were 4.6% off. Most of the measured lines were read in abstracts, reviews and tables, and no mode in a gap of the host's bands was among them.", "known_error": "In 95 defects in oxides, nitrides and other crystals with wide gaps, a cell of about twice this size changed local modes by 0.5% on average and 2.6% at most, but for one that relaxed otherwise. A 2×2×2 k-mesh changed those of about 120 defects by 0.2% on average and 3% at most. Harder PAW files at 950 eV changed 115 defects' modes by 0.5% on average and 7% at most. Moving every atom changed three defects' by at most 0.2%. A mode near a band's edge can count as local in one cell and not in another, and one can be missed if it's weakly localised, above all in a gap, or if it lies mostly on a displaced neighbour. Under 1,000 cm⁻¹ HSE06's values, which come from its forces, are now and then rough. ", "definitions": "A local mode here lies outside the perfect crystal's phonon bands (over 1% above their top, or in a gap and 2.5% clear of them), and has at least 30% of its kinetic energy on the light atoms and their neighbours. The defect's other atoms may have modes of their own, which are given apart, and only where they were calculated and lie over 2% above the bands. The point group is that of the atoms within about 3 Å of the defect, to 0.05 Å. Modes that it makes degenerate are given as one, at their mean, since the cell's shape and its k-points can split them, and can lower the point group too. Wavenumbers are harmonic unless they're called anharmonic, and are for each element's commonest isotope. Whether a mode shows in infrared absorption or Raman scattering isn't calculated. A light atom's force constants and own wavenumbers are with every other atom held, along its three principal axes, and aren't lines of a spectrum. Its quartiles are those of the wavenumbers among which its kinetic energy along that axis is shared once all atoms move. Inside the host's bands these are rough, since they rest mostly on the perfect crystal's force constants, and are no sharp lines. A small v is a vacancy.", "structure_in_r²SCAN": {"shape": "One O lies 0.45 Å from a 4-fold site of C, with 3 Si at 1.79 to 1.89 Å. One O lies between the sites, with 2 Si at 1.67 to 1.71 Å. A 4-fold site of C is empty, 3.48 Å from the O and 1.31 Å from the O. Those two atoms are 2.39 Å apart. Of the host's other atoms, these have drawn together: Si–Si from 3.08 to 2.33 Å.", "point_group": "C1", "atoms_Å": {"O#1": "0.000 0.000 0.000", "O#2": "-2.314 0.395 0.470", "Si#3": "-2.562 -1.175 0.978", "Si#4": "-3.286 1.756 0.824", "Si#5": "1.251 -1.030 0.760", "Si#6": "-0.361 -0.130 -1.787", "Si#7": "-0.396 1.687 0.759", "C#8": "-1.943 -2.752 0.154", "C#9": "-1.838 2.695 0.139", "C#10": "-4.924 2.476 0.164"}, "largest_force_left_eV/Å": 0.009}, "electrons_in_r²SCAN": {"net_spin_μB": 0, "least_gap_within_one_spin_at_the_k_point_eV": 1.19, "energies_of_other_net_spins_above_it_unrelaxed_eV": {"2 μB": 0.98}}, "top_of_the_host's_phonon_bands_in_r²SCAN": "956 cm⁻¹, from the force constants of a perfect cell of 160 sites. Those lack the long-range field of the longest longitudinal optical waves, which may lie higher, or in a gap. Without that field a gap among the optical bands can also close, and a mode in it then isn't listed.", "local_modes": [{"r²SCAN_wavenumber_cm⁻¹": 1001, "degeneracy": 1, "lies": "5% above the host's phonon bands, but so near them that the longest longitudinal optical waves, which the cell lacks, may reach it", "motion": "It mainly stretches Si#3–O#2.", "shares_of_its_kinetic_energy": {"C#9": 0.56, "O#2": 0.28, "Si#3": 0.05}, "moves_for_a_longest_of_1": {"O#2": "0.03 0.61 -0.09", "Si#3": "-0.02 -0.19 0.05", "Si#4": "0.10 0.00 -0.05", "Si#7": "-0.01 0.05 -0.01", "C#8": "-0.05 0.08 0.05", "C#9": "-0.15 -0.99 -0.01"}, "changes_of_bonds_with_those_moves": {"O#2–Si#3": 0.8, "O#2–Si#4": -0.51}, "direction_of_O#2's_move": "82° from the c axis", "isotopes_in_r²SCAN": [{"change": "¹⁸O in place of ¹⁶O at O#2 and O#1", "wavenumber_cm⁻¹": 987, "shift_cm⁻¹": -13.0}, {"change": "¹³C in place of ¹²C at C#9", "wavenumber_cm⁻¹": 981, "shift_cm⁻¹": -20.0}], "by_method_cm⁻¹": {"r²SCAN": 1001, "HSE06": 1007, "PBEsol": 975, "RPBE": 979}, "methods'_range_as_%_of_their_mean": 3.2}, {"r²SCAN_wavenumber_cm⁻¹": 665, "degeneracy": 1, "lies": "in the gap between the host's phonon bands, from 627 to 740 cm⁻¹", "shares_of_its_kinetic_energy": {"C#8": 0.15, "O#1": 0.14, "O#2": 0.14, "C#10": 0.08, "Si#4": 0.05, "Si#3": 0.05, "Si#5": 0.04}, "moves_for_a_longest_of_1": {"O#1": "-0.75 0.33 -0.08", "O#2": "0.74 -0.01 -0.35", "Si#3": "-0.20 -0.23 0.18", "Si#4": "-0.16 0.31 0.17", "Si#5": "0.22 -0.24 0.10", "Si#6": "0.05 -0.12 -0.11", "Si#7": "0.11 0.14 0.04", "C#8": "-0.38 -0.92 0.07", "C#9": "-0.04 0.05 0.03", "C#10": "-0.40 0.58 0.03"}, "changes_of_bonds_with_those_moves": {"O#2–Si#3": 0.51, "O#2–Si#4": 0.88, "O#1–Si#5": 1.09, "O#1–Si#6": -0.1, "O#1–Si#7": -0.31}, "isotopes_in_r²SCAN": [{"change": "¹⁸O in place of ¹⁶O at O#2 and O#1", "wavenumber_cm⁻¹": 654, "shift_cm⁻¹": -11.2}], "by_method_cm⁻¹": {"r²SCAN": 665, "HSE06": 672, "PBEsol": 656, "RPBE": 658}, "methods'_range_as_%_of_their_mean": 2.5}], "light_atoms_in_r²SCAN": [{"atom": "O#2", "neighbours_Å": {"Si#3": 1.669, "Si#4": 1.71}, "angle_between_them_°": 127, "principal_axes": [{"axis": "0.07 -0.99 0.12", "force_constant_eV/Å²": 39.1, "own_wavenumber_cm⁻¹": 815, "quartiles_cm⁻¹": [760, 850, 1000]}, {"axis": "0.86 0.00 -0.51", "force_constant_eV/Å²": 13.5, "own_wavenumber_cm⁻¹": 478, "quartiles_cm⁻¹": [260, 380, 670]}, {"axis": "0.51 0.14 0.85", "force_constant_eV/Å²": 5.42, "own_wavenumber_cm⁻¹": 303, "quartiles_cm⁻¹": [190, 270, 340]}]}, {"atom": "O#1", "neighbours_Å": {"Si#5": 1.79, "Si#6": 1.827, "Si#7": 1.891}, "principal_axes": [{"axis": "-0.81 0.46 -0.36", "force_constant_eV/Å²": 20.0, "own_wavenumber_cm⁻¹": 584, "quartiles_cm⁻¹": [520, 600, 670]}, {"axis": "-0.14 0.45 0.88", "force_constant_eV/Å²": 14.0, "own_wavenumber_cm⁻¹": 489, "quartiles_cm⁻¹": [420, 490, 530]}, {"axis": "0.57 0.77 -0.30", "force_constant_eV/Å²": 9.6, "own_wavenumber_cm⁻¹": 404, "quartiles_cm⁻¹": [320, 390, 450]}]}], "bonds_by_method_Å": {"mean from O#2 to Si#3 and Si#4": {"r²SCAN": 1.689, "HSE06": 1.687, "PBEsol": 1.708, "RPBE": 1.708}, "mean from O#1 to Si#5 and Si#6": {"r²SCAN": 1.809, "HSE06": 1.807, "PBEsol": 1.808, "RPBE": 1.813}}, "host_crystal": {"primitive_cell_Å": ["3.0779 0.0000 0.0000", "-1.5390 2.6655 0.0000", "0.0000 0.0000 10.0772"], "supercell_matrices": {"96 sites": [[4, 2, 0], [-2, 2, 0], [1, 2, 1]]}}, "run_times": ["r²SCAN relaxation, force constants and local modes, in VASP, in the small cell (96 atoms): 2,640 s on 16 vCPUs (AMD EPYC).", "HSE06 relaxation and displacements, in VASP, in the small cell (96 atoms): 1,050 s on 32 vCPUs (Intel Xeon).", "PBEsol relaxation and displacements, in VASP, in the small cell (96 atoms): 317 s on 16 vCPUs (AMD EPYC).", "RPBE relaxation and displacements, in VASP, in the small cell (96 atoms): 463 s on 16 vCPUs (AMD EPYC).", "r²SCAN single point at another spin, in VASP, in the small cell (96 atoms): 169 s on 16 vCPUs (AMD EPYC)."]}